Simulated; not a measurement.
{"series": "The (0001) twin boundary in WC type crystals", "what_changes": "the crystal", "about": "These values are gathered from the members' own records, and the series may have further members that aren't given here. A pair of members is compared in the methods that have both. The methods disagree on it if two put it in opposite orders, each by more than any stated margin, and it's otherwise too close to tell if one is within that margin. Signs are counted likewise. A percentage is null where the mean size is within the margin. Agreement between methods doesn't show that they're right.", "quantities": [{"quantity": "the boundary's energy, in J/m²", "methods_and_checks": ["DFT at 0 K in the DFT code, on the lowest form that a search with potentials found, but for any that was set aside. r²SCAN relaxed it, and PBEsol and RPBE are single points, scaled to their own bulk volumes. The boundary has the crystal's own composition. The parted faces keep the boundary's repeat, or a small multiple of it, with no larger reconstruction, and may keep part of the boundary. A larger repeat or a further search may find a weaker cut. Our energies of conducting compounds' boundaries have no lab check, as we found no usable measurement."], "members": [{"member": "MoP", "r²SCAN": 0.168, "PBEsol": 0.164, "RPBE": 0.145}, {"member": "TaN", "r²SCAN": 0.287, "PBEsol": 0.285, "RPBE": 0.312}, {"member": "WC", "r²SCAN": 0.751, "PBEsol": 0.67, "RPBE": 0.704}], "agreement": {"margin": 0.02, "all methods": {"on_each_member's_sign": {"agree": 3, "disagree": 0}, "on_each_pair's_order": {"agree": 3, "disagree": 0}}, "PBEsol against r²SCAN": {"on_each_member's_sign": {"agree": 3, "disagree": 0}, "on_each_pair's_order": {"agree": 3, "disagree": 0}, "mean_difference": -0.029, "mean_absolute_difference_as_percent_of_the_mean_size": 7.2, "mean_absolute_difference_in_changes_between_members_as_percent_of_their_mean_size": 13.6}, "RPBE against r²SCAN": {"on_each_member's_sign": {"agree": 3, "disagree": 0}, "on_each_pair's_order": {"agree": 3, "disagree": 0}, "mean_difference": -0.015, "mean_absolute_difference_as_percent_of_the_mean_size": 7.9, "mean_absolute_difference_in_changes_between_members_as_percent_of_their_mean_size": 12.3}}}, {"quantity": "the work of separation, in J/m²", "methods_and_checks": ["DFT at 0 K in the DFT code, on the lowest form that a search with potentials found, but for any that was set aside. r²SCAN relaxed it, and PBEsol and RPBE are single points, scaled to their own bulk volumes. The boundary has the crystal's own composition. The parted faces keep the boundary's repeat, or a small multiple of it, with no larger reconstruction, and may keep part of the boundary. A larger repeat or a further search may find a weaker cut. Our energies of conducting compounds' boundaries have no lab check, as we found no usable measurement."], "members": [{"member": "MoP", "r²SCAN": 5.04, "PBEsol": 5.48, "RPBE": 4.26}, {"member": "TaN", "r²SCAN": 6.66, "PBEsol": 7.05, "RPBE": 5.34}, {"member": "WC", "r²SCAN": 8.18, "PBEsol": 8.98, "RPBE": 7.17}], "agreement": {"margin": 0.04, "all methods": {"on_each_member's_sign": {"agree": 3, "disagree": 0}, "on_each_pair's_order": {"agree": 3, "disagree": 0}}, "PBEsol against r²SCAN": {"on_each_member's_sign": {"agree": 3, "disagree": 0}, "on_each_pair's_order": {"agree": 3, "disagree": 0}, "mean_difference": 0.543, "mean_absolute_difference_as_percent_of_the_mean_size": 8.2, "mean_absolute_difference_in_changes_between_members_as_percent_of_their_mean_size": 13.1}, "RPBE against r²SCAN": {"on_each_member's_sign": {"agree": 3, "disagree": 0}, "on_each_pair's_order": {"agree": 3, "disagree": 0}, "mean_difference": -1.04, "mean_absolute_difference_as_percent_of_the_mean_size": 15.6, "mean_absolute_difference_in_changes_between_members_as_percent_of_their_mean_size": 17.2}}}, {"quantity": "the excess volume, in Å³/Å²", "methods_and_checks": ["DFT at 0 K in the DFT code, on the lowest form that a search with potentials found, but for any that was set aside. r²SCAN relaxed it, and PBEsol and RPBE are single points, scaled to their own bulk volumes. The boundary has the crystal's own composition. The parted faces keep the boundary's repeat, or a small multiple of it, with no larger reconstruction, and may keep part of the boundary. A larger repeat or a further search may find a weaker cut. Our energies of conducting compounds' boundaries have no lab check, as we found no usable measurement."], "members": [{"member": "MoP", "r²SCAN": 0.0}, {"member": "TaN", "r²SCAN": -0.07}, {"member": "WC", "r²SCAN": -0.1}]}]}